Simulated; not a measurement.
{"formula": "Ba3Ta2Se8", "space_group": "P2", "property": "effective masses", "method": {"name": "r²SCAN+rVV10 without spin–orbit coupling or phonons, as the bare bands' conductivity masses, averaged over each edge's carriers at 300 K", "program": "The DFT code and BoltzTraP2 26.3.1", "known_error": "In our tests against HSE06 with spin–orbit coupling, r²SCAN's mean masses were 8% off for the electrons of 12 semiconductors and 13% off for the holes of nine, which were mostly too light."}, "notes": ["A carrier's mass is the harmonic mean over directions.", "The distance to the next band is the least at one k-point, among the states within 0.1 eV of the edge.", "Coordinates of k are in the reciprocal axes of the conventional cell."], "caution": "The crystal's structure or ground state is in some doubt; see the notes after the results.", "values": {"electron_mass_mₑ": 0.5, "electron_masses_by_direction_mₑ": {"at 10° from [101]": 0.42, "along b": 0.47, "at 8° from [10−1]": 0.7}, "electron_density_of_states_mass_mₑ": 0.47, "effective_density_of_conduction_states_at_300_K_per_cm3": 8.2e+18, "conduction_bottom_at": "Γ", "distance_to_the_next_conduction_band_eV": 0.36, "hole_mass_mₑ": 0.86, "hole_masses_by_direction_mₑ": {"along b": 0.57, "at 11° from a": 0.79, "at 11° from the normal to the ab plane": 2.1}, "hole_density_of_states_mass_mₑ": 0.87, "effective_density_of_valence_states_at_300_K_per_cm3": 2e+19, "valence_top_at": "zone-boundary point k = (0.5, 0, −0.5)", "distance_to_the_next_valence_band_eV": 0.08}, "structure": {"cell": {"a": 12.582, "b": 7.115, "c": 13.006, "beta": 108.98}, "sites": [["Ba", "1a", 0, 0, 0], ["Ba", "2e", 0.0907, 0.9722, 0.3604], ["Ba", "2e", 0.2129, 0.4595, 0.6562], ["Ba", "2e", 0.3159, 0.4629, 0.0352], ["Ba", "2e", 0.452, 0.953, 0.3105], ["Ta", "1c", 0.5, 0.9999, 0], ["Ta", "1d", 0.5, 0.4325, 0.5], ["Ta", "2e", 0.2306, 0.9367, 0.8283], ["Ta", "2e", 0.2353, 0.4825, 0.3256], ["Se", "2e", 0.0751, 0.4616, 0.395], ["Se", "2e", 0.1054, 0.6992, 0.8488], ["Se", "2e", 0.123, 0.2213, 0.8474], ["Se", "2e", 0.1707, 0.9524, 0.6276], ["Se", "2e", 0.1721, 0.7091, 0.1846], ["Se", "2e", 0.2012, 0.2023, 0.2053], ["Se", "2e", 0.3238, 0.9497, 0.048], ["Se", "2e", 0.3462, 0.7087, 0.4832], ["Se", "2e", 0.347, 0.2067, 0.4936], ["Se", "2e", 0.4059, 0.7219, 0.8507], ["Se", "2e", 0.4099, 0.2169, 0.8495], ["Se", "2e", 0.4426, 0.4671, 0.297]], "relaxed_in": "r²SCAN+rVV10", "starting_structure": "a guess, made by putting other elements into another crystal's structure, and relaxing or resizing it with learned potentials"}, "ground_state": {"method": "r²SCAN+rVV10", "program": "dft", "energy_above_hull_meV_per_atom": 0, "magnetic_order": "none"}, "notes_on_the_results": {"notes": ["The remaining notes are on the crystal's structure and ground state.", "The crystal's relaxation began in space group P1 with 39 atoms in the primitive cell, and ended within 0.03 Å of the higher symmetry of space group P2.", "At its size, the gap in r²SCAN+rVV10 is typically 20 to 40% too narrow, by our tests, and can be under half the real one."]}, "run_times": {"this_property": ["r²SCAN+rVV10 single point with band energies, 6 runs (39 atoms, 30 k-points): from 2.2 min (bands at 7 k-points) to 29 min (bands at 320 k-points) on 16 vCPUs (Intel Xeon), summing to 74 min.", "BoltzTraP2, band interpolation and Boltzmann transport (39 atoms, 9 bands, 474 irreducible k-points): 12 s on 4 vCPUs (AMD EPYC).", "Together these used 20 vCPU-hours."]}}